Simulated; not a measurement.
{"material": "Fddd TiGe₂(111) on P-4m2 HgCdTe₂(100) [zincblende (110)]", "family": "metals on semiconductors and insulators", "design": {"substrate": "HgCdTe2", "film": "TiGe2", "fit": 1}, "method": "One abrupt interface between two stoichiometric slabs in vacuum, at 0 K, with the film strained to the substrate. Indices are on the axes of each space group's standard setting. Each crystal was relaxed beforehand in r²SCAN+rVV10 in VASP. The learned potential PET-MAD ranked its faces and endings, and with D3 chose the arrangement, and but for magnetic metals and some other magnets set the film's thinning and inner displacements and each slab's far face, which DFT holds as they are. r²SCAN+rVV10 in our DFT code (PAW, 480 eV, dipole correction) relaxed up to 6 Å on each side of the interface, and the same atoms of each slab alone, for up to three pairs of endings. The values are those of the pair with the highest work of separation less the cost of its two cuts, which is the potential's less what the bare slabs gain in DFT. Band edges are those of the unstrained bulk crystals in HSE06, plus any spin–orbit shift from r²SCAN in VASP, lined up by the atoms' potentials in each slab's middle, and followed to the interface along any field there.", "check_against_measurements": {"summary": "The barriers were compared with published measurements on 249 pairs, whatever face was measured and with a pair's two barriers related by its measured gap, and were 0.45 eV off for electrons and 0.53 for holes (root mean square), with the largest misses on wide gaps. Their differences between two substrates under one metal beat predicting none, though for electrons only narrowly without the gaps of over 5 eV, but those between two metals on one substrate didn't: they were 0.44 eV off against 0.38, though 70% of those measured at 0.2 eV or more had the right sign. The works were compared with those of 62 pairs, mostly from liquid drops on ceramics or glass and then raised by 28% (the median by which the solid metals' calculated surface energies exceed their liquids' measured surface tensions), and were 0.76 J/m² too high on average, most of all on nitrides, SiC and diamond, and their differences were worse than predicting none (1.04 against 0.54 J/m²). The dipole is unchecked. Where two metals' barriers were calculated to differ by 0.65 eV or more, the measured difference was typically a third of that, so a ranking of metals is the calculation's, and may not hold in real contacts. The 25 electron barriers that were calculated at 0.6 eV or less, with 1.5 eV or more for holes, were 0.5 eV too low on average. About a fifth of the library was added after this comparison: most of its magnets, ordered alloys and semimetals, every crystal of over 24 atoms, and those with Pr, Nd or a noble gas. Eleven electron barriers with those metals, seven of them Cr's, were then 0.77 eV off, or 0.43 without Cr on BN, which was 2.2 eV too low. Three more were stopped unfinished.", "properties": {"electron barrier": {"bar": "missed, with an error in a change of substrate of 0.63 eV, against a bar of 0.40 and 1.31 for predicting no change", "least_change_taken_as_resolved": "0.65 eV"}, "hole barrier": {"bar": "missed, with an error in a change of substrate of 0.80 eV, against a bar of 0.40 and 1.71 for predicting no change", "least_change_taken_as_resolved": "0.8 eV"}}, "failed": {"a barrier's change between two metals on one substrate": "an error of 0.44 eV, against a bar of 0.40 and 0.38 for predicting no change", "work of separation": "an error in a change of 1.04 J/m², against a bar of 0.45 and 0.54 for predicting no change"}}, "known_limit": "Against measurements of liquid metals on crystals with a gap, this method's works of separation did worse than predicting no change. They are those of ideal, clean faces, and can be many times the measured ones, above all on diamond, SiC and nitrides.", "warnings": ["Spin–orbit coupling may close or invert HgCdTe₂'s gap, which these edges don't allow for, so they may be out by a few tenths of an eV.", "Under this face, HgCdTe₂'s ordered cell has planes with unlike shares of Hg and Cd, where a random alloy's are alike. So its bare levels and the values belong to this ordering and ending, and needn't be the alloy's.", "HgCdTe₂ is a small ordered cell, which stands for a crystal whose mixed atoms are usually disordered. Its gap and band edges may differ from a random one's by a few tenths of an eV.", "Nothing tests how far the two crystals would react in time, or whether this interface could be grown. Other faces, endings or oxygen contents can give very different values."], "caution": "Some of these results are doubtful; see the notes after them.", "substrate": {"formula": "HgCdTe2", "space_group": "P-4m2", "lattice_lengths_A": [4.609, 4.609, 6.555], "face": "(100)", "cells_in_the_ending": 1, "outer_planes_before_relaxing": "HgTe, CdTe at 2.3 Å", "on_the_relaxed_bare_face": "each element's outermost atom lies at a depth of 0.0 Å for Te, 0.8 Å for Hg and 2.4 Å for Cd", "hse06_gap_eV": 0.43, "r2scan_rvv10_gap_without_spin_orbit_coupling_eV": 0.29, "spin_orbit_coupling_included": true, "bare_ionisation_energy_eV": 5.21, "bare_electron_affinity_eV": 4.77}, "film": {"formula": "TiGe2", "space_group": "Fddd", "lattice_lengths_A": [5.016, 8.589, 8.74], "face": "(111)", "cells_in_the_ending": 1, "outer_planes_before_relaxing": "Ge, Ge at 1.0 Å, Ti at 1.3 Å, Ti at 2.3 Å", "on_the_relaxed_bare_face": "each element's outermost atom lies at a depth of 0.0 Å for Ge and 1.1 Å for Ti", "note": "The lattice lengths are the unstrained crystal's, and the bare levels the strained film's.", "bare_work_function_eV": 4.5}, "fit": "5 cells of TiGe₂(111) on 4 of HgCdTe₂(100), with [2-1-1] along [011], in 120.8 Å² and 170 atoms; the film is strained by +4.1% and −4.3% in the plane and −0.1% along its normal", "values": {"electron_barrier_eV": -0.11, "hole_barrier_eV": 0.54, "work_of_separation_J_per_m2": 0.61, "shortest_distance_across_A": 2.54, "interface_dipole_eV": -0.16}, "standard_errors": {"electron_barrier_eV": 0.2, "hole_barrier_eV": 0.2, "interface_dipole_eV": 0.2}, "definitions": {"electron_barrier_eV": "The substrate's conduction edge less the Fermi level.", "hole_barrier_eV": "The Fermi level less the substrate's valence edge.", "work_of_separation_J_per_m2": "The energy to part the interface into two relaxed slabs, with the film still strained.", "shortest_distance_across_A": "The shortest distance between an atom of the substrate and one of the film.", "interface_dipole_eV": "How far joining raises the film's levels against the substrate's, from where a common vacuum level puts them.", "standard_errors": "Rough allowances for tied endings, a field in a slab, charge in r²SCAN's bands or a semimetal's gap on the k-mesh. They aren't statistical, and leave out the method's own error."}, "search": ["the learned potential PET-MAD, with D3's dispersion, relaxed 32 placings of 2 pairs of endings, and has a work of separation of 0.60 J/m² for this one", "HgCdTe₂ ends, before relaxing and in one cell of its face, in HgTe, CdTe at 2.3 Å", "TiGe₂ ends, before relaxing and in one cell of its face, in Ge, Ge at 1.0 Å, Ti at 1.3 Å, Ti at 2.3 Å", "HgCdTe₂'s indices are on its ordered cell's axes, and its (100) is the (110) face of its parent zincblende"], "other_endings": ["in the same DFT with HgCdTe₂ ending in CdTe, HgTe at 2.3 Å, which ranks 0.09 J/m² behind: electron barrier −0.31 eV, hole barrier 0.74 eV, dipole +0.14 eV and work of separation 0.53 J/m², with a bare ionisation energy of 5.10 eV for HgCdTe₂ and Ge–Te nearest across (its joined cell's furthest atom, of Cd, moved 0.99 Å; less sure, for charge in r²SCAN's own bands and a negative barrier)"], "bonding": "shortest distance across 2.54 Å (Ge–Te, the film's atom first); contacts within 1.17 times their covalent radii and 0.7 Å of both atoms' shortest: Ge–Te 3.3 per nm² at 2.54–2.84 Å, Ge–Hg 5.0 per nm² at 2.65–2.90 Å, Ti–Hg 3.3 per nm² at 2.82–2.92 Å, Ti–Te 1.7 per nm² at 2.93–3.10 Å", "structure": {"cell_A": [[4.609, 6.555, 0.0], [-13.827, 6.555, 0.0], [0.0, 0.0, 48.0]], "symbols": "Cd Te Hg Te Cd Te Hg Te Cd Te Hg Te Cd Te Hg Te Cd Te Hg Te Cd Te Hg Te Cd Te Hg Te Cd Te Hg Te Cd Te Hg Te Cd Te Hg Te Cd Te Hg Te Cd Te Hg Te Cd Te Hg Te Cd Te Hg Te Cd Te Hg Te Cd Te Hg Te Cd Te Hg Te Cd Te Hg Te Cd Te Hg Te Cd Te Hg Te Ge Ge Ti Ti Ge Ge Ge Ge Ti Ti Ge Ge Ge Ge Ti Ti Ge Ge Ge Ge Ti Ti Ge Ge Ge Ge Ti Ti Ge Ge Ge Ge Ti Ti Ge Ge Ge Ge Ti Ti Ge Ge Ge Ge Ti Ti Ge Ge Ge Ge Ti Ti Ge Ge Ge Ge Ti Ti Ge Ge Ge Ge Ti Ti Ge Ge Ge Ge Ti Ti Ge Ge Ge Ge Ti Ti Ge Ge Ge Ge Ti Ti Ge Ge Ge Ge Ti Ti Ge Ge", "substrate_atoms": 80, "positions_from_the_learned_potential_A": [[-6.91, 9.4, 7.96], [-9.21, 8.07, 7.14], [-9.22, 6.68, 9.57], [-6.91, 11.53, 9.73], [-6.91, 9.83, 11.99], [-9.22, 8.2, 11.99], [-9.22, 6.56, 14.29], [-6.91, 11.46, 14.29], [-6.91, 9.83, 16.6], [-9.22, 8.2, 16.6], [-9.22, 6.56, 18.9], [-6.91, 11.46, 18.9], [-6.91, 9.83, 21.21], [-9.22, 8.2, 21.21], [-9.22, 6.56, 23.51], [-6.91, 11.46, 23.51], [-7.09, 9.93, 25.89], [-9.23, 8.08, 25.89], [-8.86, 6.45, 28.36], [-6.83, 10.86, 28.66], [-2.3, 9.4, 7.96], [-4.61, 8.07, 7.14], [-4.61, 6.68, 9.57], [-6.91, 4.98, 9.73], [-2.3, 9.83, 11.99], [-4.61, 8.2, 11.99], [-4.61, 6.56, 14.29], [-6.91, 4.91, 14.29], [-2.3, 9.83, 16.6], [-4.61, 8.2, 16.6], [-4.61, 6.56, 18.9], [-6.91, 4.91, 18.9], [-2.3, 9.83, 21.21], [-4.61, 8.2, 21.21], [-4.61, 6.56, 23.51], [-6.91, 4.91, 23.51], [-2.4, 9.68, 25.63], [-4.77, 8.25, 25.81], [-4.51, 7.01, 28.37], [-6.67, 4.82, 27.81], [-11.52, 9.4, 7.96], [0.0, 1.51, 7.14], [0.0, 0.12, 9.57], [2.31, 4.98, 9.73], [-11.52, 9.83, 11.99], [-0.0, 1.65, 11.99], [0.0, 0.0, 14.29], [2.3, 4.91, 14.29], [-11.52, 9.83, 16.6], [-0.0, 1.65, 16.6], [0.0, 0.0, 18.9], [2.3, 4.91, 18.9], [-11.52, 9.83, 21.21], [-0.0, 1.65, 21.21], [0.0, 0.0, 23.51], [2.3, 4.91, 23.51], [-11.51, 9.71, 25.78], [-0.06, 1.61, 25.89], [-13.19, 7.04, 28.35], [1.42, 4.6, 28.24], [-2.3, 2.85, 7.96], [0.0, 8.07, 7.14], [0.0, 6.68, 9.57], [-2.3, 4.98, 9.73], [-2.3, 3.28, 11.99], [-0.0, 8.2, 11.99], [-0.0, 6.56, 14.29], [-2.3, 4.91, 14.29], [-2.3, 3.28, 16.6], [-0.0, 8.2, 16.6], [-0.0, 6.56, 18.9], [-2.3, 4.91, 18.9], [-2.3, 3.28, 21.21], [-0.0, 8.2, 21.21], [-0.0, 6.56, 23.51], [-2.3, 4.91, 23.51], [-2.26, 3.45, 25.89], [0.09, 8.36, 25.72], [0.01, 7.82, 28.42], [-2.15, 5.54, 27.72], [1.28, 2.57, 40.86], [-0.61, 4.43, 40.14], [-1.01, 1.77, 39.75], [-12.2, 6.99, 38.84], [1.08, 3.08, 38.41], [-0.79, 0.41, 37.53], [-1.36, 3.05, 37.24], [-12.43, 8.26, 36.23], [0.82, 4.33, 35.93], [-1.09, 1.72, 34.96], [-1.65, 4.33, 34.63], [1.06, 3.02, 33.66], [-13.3, 6.95, 33.32], [-1.46, 2.99, 32.37], [2.7, 6.93, 32.11], [0.65, 4.35, 31.06], [0.29, 1.78, 30.88], [-1.83, 3.94, 29.87], [-3.33, 6.5, 40.86], [-5.21, 8.36, 40.14], [-5.62, 5.7, 39.75], [-2.98, 4.37, 38.84], [-3.52, 7.01, 38.41], [-5.4, 4.34, 37.53], [-5.97, 6.98, 37.24], [-3.22, 5.64, 36.23], [-3.79, 8.26, 35.93], [-5.7, 5.68, 34.96], [-6.23, 8.28, 34.59], [-3.51, 7.0, 33.65], [-4.05, 4.38, 33.37], [-5.98, 6.98, 32.25], [-6.42, 4.37, 32.16], [-3.9, 8.32, 31.1], [-4.16, 5.65, 30.84], [-6.42, 8.27, 29.8], [1.28, 7.81, 40.86], [-5.21, 3.12, 40.14], [-1.01, 7.01, 39.75], [1.63, 5.68, 38.84], [-3.52, 1.77, 38.41], [-0.79, 5.65, 37.53], [-1.36, 8.29, 37.24], [1.39, 6.95, 36.23], [-3.79, 3.02, 35.93], [-1.1, 6.99, 34.96], [-6.25, 3.03, 34.6], [-3.54, 1.72, 33.67], [0.53, 5.65, 33.39], [-1.41, 8.25, 32.27], [-1.85, 5.65, 32.15], [-3.95, 3.03, 31.08], [0.34, 6.95, 30.86], [-1.97, 9.51, 29.78], [-7.94, 10.44, 40.86], [4.0, 5.74, 40.14], [-10.23, 9.63, 39.75], [-7.59, 8.3, 38.84], [-8.13, 10.95, 38.41], [-10.0, 8.28, 37.53], [-10.58, 10.91, 37.24], [-7.82, 9.57, 36.23], [-8.4, 12.19, 35.93], [-10.31, 9.6, 34.97], [2.97, 5.64, 34.59], [-8.09, 10.92, 33.67], [-8.71, 8.34, 33.34], [-10.67, 10.84, 32.29], [-11.13, 8.26, 32.11], [-8.4, 12.29, 30.9], [-8.94, 9.7, 30.68], [3.12, 5.45, 29.91], [-7.94, 5.19, 40.86], [-9.82, 7.05, 40.14], [-5.62, 10.94, 39.75], [-2.98, 9.61, 38.84], [-8.13, 5.7, 38.41], [-5.4, 9.59, 37.53], [-10.58, 5.67, 37.24], [-7.82, 4.33, 36.23], [-8.4, 6.95, 35.93], [-5.69, 10.92, 34.96], [-10.85, 6.95, 34.56], [-8.12, 5.7, 33.65], [-4.09, 9.65, 33.33], [-10.61, 5.7, 32.16], [-6.5, 9.65, 32.07], [-8.42, 7.06, 31.14], [-8.75, 4.41, 30.89], [-10.56, 8.03, 29.56]], "relaxed_positions_A": [[-6.91, 9.4, 7.96], [-9.21, 8.07, 7.14], [-9.22, 6.68, 9.57], [-6.91, 11.53, 9.73], [-6.91, 9.83, 11.99], [-9.22, 8.2, 11.99], [-9.22, 6.56, 14.29], [-6.91, 11.46, 14.29], [-6.91, 9.83, 16.6], [-9.22, 8.2, 16.6], [-9.22, 6.56, 18.9], [-6.91, 11.46, 18.9], [-6.91, 9.83, 21.21], [-9.22, 8.2, 21.21], [-9.22, 6.56, 23.51], [-6.91, 11.46, 23.51], [-7.1, 9.94, 25.91], [-9.28, 8.12, 25.88], [-8.7, 6.61, 28.36], [-6.79, 10.88, 28.65], [-2.3, 9.4, 7.96], [-4.61, 8.07, 7.14], [-4.61, 6.68, 9.57], [-6.91, 4.98, 9.73], [-2.3, 9.83, 11.99], [-4.61, 8.2, 11.99], [-4.61, 6.56, 14.29], [-6.91, 4.91, 14.29], [-2.3, 9.83, 16.6], [-4.61, 8.2, 16.6], [-4.61, 6.56, 18.9], [-6.91, 4.91, 18.9], [-2.3, 9.83, 21.21], [-4.61, 8.2, 21.21], [-4.61, 6.56, 23.51], [-6.91, 4.91, 23.51], [-2.43, 9.67, 25.64], [-4.79, 8.23, 25.8], [-4.36, 7.19, 28.44], [-6.59, 4.85, 27.78], [-11.52, 9.4, 7.96], [0.0, 1.51, 7.14], [0.0, 0.12, 9.57], [2.31, 4.98, 9.73], [-11.52, 9.83, 11.99], [0.0, 1.65, 11.99], [0.0, 0.0, 14.29], [2.3, 4.91, 14.29], [-11.52, 9.83, 16.6], [0.0, 1.65, 16.6], [0.0, 0.0, 18.9], [2.3, 4.91, 18.9], [-11.52, 9.83, 21.21], [0.0, 1.65, 21.21], [0.0, 0.0, 23.51], [2.3, 4.91, 23.51], [-11.56, 9.79, 25.87], [-0.08, 1.62, 25.85], [-13.27, 6.95, 28.29], [1.3, 4.75, 28.24], [-2.3, 2.85, 7.96], [0.0, 8.07, 7.14], [0.0, 6.68, 9.57], [-2.3, 4.98, 9.73], [-2.3, 3.28, 11.99], [0.0, 8.2, 11.99], [0.0, 6.56, 14.29], [-2.3, 4.91, 14.29], [-2.3, 3.28, 16.6], [0.0, 8.2, 16.6], [0.0, 6.56, 18.9], [-2.3, 4.91, 18.9], [-2.3, 3.28, 21.21], [0.0, 8.2, 21.21], [0.0, 6.56, 23.51], [-2.3, 4.91, 23.51], [-2.32, 3.43, 25.9], [0.06, 8.31, 25.74], [0.25, 8.29, 28.54], [-2.07, 5.59, 27.65], [1.31, 2.52, 40.86], [-0.58, 4.38, 40.14], [-0.99, 1.71, 39.75], [-12.17, 6.94, 38.84], [1.11, 3.03, 38.41], [-0.76, 0.36, 37.53], [-1.34, 2.99, 37.24], [-12.41, 8.21, 36.23], [0.84, 4.27, 35.93], [-1.08, 1.68, 34.94], [-1.62, 4.28, 34.59], [1.08, 3.01, 33.65], [-13.3, 6.96, 33.29], [-1.4, 2.97, 32.27], [2.7, 6.93, 32.14], [0.67, 4.32, 31.06], [0.38, 1.75, 30.74], [-1.92, 3.99, 29.78], [-3.3, 6.45, 40.86], [-5.19, 8.31, 40.14], [-5.6, 5.65, 39.75], [-2.96, 4.31, 38.84], [-3.5, 6.96, 38.41], [-5.37, 4.29, 37.53], [-5.95, 6.92, 37.24], [-3.19, 5.58, 36.23], [-3.77, 8.21, 35.93], [-5.69, 5.62, 34.93], [-6.22, 8.21, 34.57], [-3.52, 6.96, 33.64], [-4.06, 4.37, 33.34], [-5.97, 6.95, 32.16], [-6.42, 4.33, 32.1], [-3.88, 8.27, 31.11], [-4.13, 5.57, 30.76], [-6.49, 8.28, 29.77], [1.31, 7.76, 40.86], [-5.19, 3.07, 40.14], [-0.99, 6.96, 39.75], [1.65, 5.62, 38.84], [-3.5, 1.72, 38.41], [-0.76, 5.6, 37.53], [-1.34, 8.24, 37.24], [1.42, 6.9, 36.23], [-3.77, 2.96, 35.93], [-1.09, 6.94, 34.94], [-6.23, 2.96, 34.58], [-3.53, 1.71, 33.66], [0.54, 5.65, 33.36], [-1.41, 8.24, 32.2], [-1.84, 5.62, 32.12], [-3.9, 2.97, 31.12], [0.38, 6.91, 30.85], [-2.1, 9.53, 29.68], [-7.91, 10.38, 40.86], [4.03, 5.69, 40.14], [-10.21, 9.58, 39.75], [-7.56, 8.25, 38.84], [-8.11, 10.89, 38.41], [-9.98, 8.22, 37.53], [-10.56, 10.86, 37.24], [-7.8, 9.52, 36.23], [-8.38, 12.14, 35.93], [-10.3, 9.58, 34.95], [3.0, 5.59, 34.59], [-8.1, 10.89, 33.67], [-8.71, 8.35, 33.33], [-10.63, 10.84, 32.23], [-11.11, 8.26, 32.14], [-8.44, 12.27, 30.86], [-8.96, 9.66, 30.62], [3.03, 5.64, 29.88], [-7.91, 5.14, 40.86], [-9.8, 7.0, 40.14], [-5.6, 10.89, 39.75], [-2.96, 9.56, 38.84], [-8.11, 5.65, 38.41], [-5.37, 9.53, 37.53], [-10.56, 5.61, 37.24], [-7.8, 4.27, 36.23], [-8.38, 6.89, 35.93], [-5.68, 10.88, 34.93], [-10.84, 6.9, 34.57], [-8.12, 5.67, 33.61], [-4.07, 9.65, 33.32], [-10.62, 5.69, 32.13], [-6.48, 9.61, 32.12], [-8.46, 7.06, 31.13], [-8.81, 4.36, 30.78], [-10.62, 8.05, 29.5]], "largest_force_eV_per_A": 0.047}, "notes_on_the_results": {"warnings": ["The Fermi level has reached r²SCAN's own conduction band, whose carriers hold it back, so the barriers are less sure. The edges are read just behind the relaxed atoms.", "A negative barrier's size isn't reliable, since the edges were corrected after the charge had settled, and the k-mesh misses the band's extremum. It means that there is little or no barrier, and that the other is about the gap.", "The joined cell has rearranged, moving an atom of Hg in HgCdTe₂ by 1.8 Å and an atom of Ge in TiGe₂ by 1.2 Å, and another search could end elsewhere.", "The crystals have begun to react or mix, and the values include that. These atoms have lost at least half of their shortest bonds to their own crystal, and are bonded to the other: 1 Te of HgCdTe₂ (from Hg to Ge) and 1 Hg of HgCdTe₂ (from Te to Ge)."]}, "run_times": ["structure search with the learned potential PET-MAD and D3 (170 atoms): 326 s on 16 vCPUs (Intel Xeon).", "r²SCAN+rVV10 potentials and edges of a bulk crystal in our DFT code (4 atoms): 4 s on 16 vCPUs (AMD EPYC).", "HSE06 band edges of a bulk crystal in our DFT code (4 atoms): 8 s on 16 vCPUs (AMD EPYC).", "r²SCAN+rVV10 relaxation of a slab in our DFT code, 5 runs (80 to 170 atoms): 93 to 1,221 s each on 16 vCPUs (AMD EPYC, Intel Xeon).", "r²SCAN+rVV10 single point of a slab in our DFT code, 2 runs (170 atoms): 227 to 301 s each on 60 vCPUs (AMD EPYC).", "r²SCAN+rVV10 single point of a slab in our DFT code, 3 runs (80 to 90 atoms): 88 to 223 s each on 16 vCPUs (AMD EPYC, Intel Xeon)."]}